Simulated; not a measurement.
{"title": "Ordered monolayers of R–NH₂ (R = 1H,1H,2H,2H-perfluorodecyl) on bare tetragonal SrTiO₃(001), TiO₂-ended", "method": "Plane-wave PAW DFT in VASP 6.6.1, at 0 K with no vibrations. rev-vdW-DF2 relaxed the structures, and r²SCAN+rVV10, optB88-vdW and BEEF-vdW are single points on those. The three vdW-DFs use VASP's recommended PAW datasets at 500 eV, and r²SCAN+rVV10 harder ones at 600 eV. The single points have real-space projectors, a dipole correction and on a metal a finer mesh of k-points than the relaxations. Smearing is Gaussian, of 0.15 eV on a metal and otherwise 0.03, and energies are extrapolated to none. At each density, rigid molecules with extended chains were packed from random starts, the learned potential PET-MAD-S with D3 relaxed and varied the best of those, and DFT relaxed the lowest few. The free molecule is the lowest of up to four conformers, with its chain extended. A second search on the potential began from the lowest arrangements of the heads and their protons that it had found with ethyl tails.", "known_errors": "This kind of calculation missed our marks against measured monolayers, each of which was compared at its measured density, or else at the one with the lowest energy per molecule. For 33 layers the change of work function was off by 0.5 to 0.6 eV (69 to 87%, by the functional), mostly too negative, which is about as poor as guessing one value. Only 8 of those were measured from a clean face, and there rev-vdW-DF2 was off by 0.4 eV (56%). The tilts of 22 were off by 23° (109%), mostly too large. The thicknesses of 13 were off by 18%, and the densities of 18 by 19%, both mostly too small. The energies are unchecked. A second, harder search of 55 random layers found a packing over 0.1 eV lower for 3 of them, by up to 0.3 eV (16%). It moved their changes of work function, which depend strongly on the packing, by about 0.14 eV (12%) on average, and by up to 1.6 eV. Finer k-points moved 16 layers' energies by at most 0.02 eV (0.3% on average). The layer is a perfect crystal with at most three molecules in its cell, on a flat face. So small a cell can space the heads unevenly, which overstates a layer's crowding. A real layer has disordered chains, domains and pinholes, and may rebuild the face, as thiolates do on Cu, Ag and Au by binding adatoms. The search started from the stated form of the head, with acidic protons free to move, so another form may be lower. No barrier to forming the layer, or to its falling apart, was calculated. The energies leave out the entropy that a gas loses on binding, and any solvent, so they don't by themselves say which density forms. ", "face": {"name": "bare tetragonal SrTiO₃(001), TiO₂-ended", "made": "The slab was cut from the bulk crystal, with 5 planes, of which the lowest 2 are held. Its back is bare and relaxed. It keeps the lattice constants of r²SCAN+rVV10, and was relaxed again in each layer's own cell.", "caveat": "This slab is the plain cut of the crystal's low-temperature form, and leaves out any reconstruction of the real face."}, "molecule": {"formula": "C₁₀H₆F₁₇N", "smiles": "NCCC(F)(F)C(F)(F)C(F)(F)C(F)(F)C(F)(F)C(F)(F)C(F)(F)C(F)(F)F", "R": "1H,1H,2H,2H-perfluorodecyl"}, "equation": "R–NH₂ → RNH₂*", "notation": "* marks what is on the face, and a negative energy is downhill from the clean face and the gas. A tilt is from the face's normal, and the thickness runs from the clean face's highest atom to each molecule's highest, both other than H, and is averaged over the cell's molecules. The change of work function is that of the vacuum level over the face, against that under the slab. It leaves out band bending.", "layers": [{"molecules_per_nm²": 3.3, "area_per_molecule_Å²": 30.3, "molecules_in_the_cell": 1, "k_points": "3×3", "energy_of_the_equation_per_molecule_eV": {"rev-vdW-DF2": -1.77, "r²SCAN+rVV10": -2.13, "optB88-vdW": -2.37, "BEEF-vdW": -1.66}, "energy_per_area_in_rev-vdW-DF2_eV_per_nm²": -5.8, "change_of_work_function_eV": {"rev-vdW-DF2": -0.48, "r²SCAN+rVV10": -0.45, "optB88-vdW": -0.47, "BEEF-vdW": -0.47}, "tilt_of_each_tail_degrees": [40], "thickness_Å": 12.9, "gauche_bonds_within_the_cell's_tails": 0, "each_molecule's_bonds_to_the_face_Å": ["N–Ti 2.25"], "packings_relaxed_with_the_potential": 223, "DFT's_other_packings_above_it_eV_per_molecule": [0.0, 0.0]}, {"molecules_per_nm²": 2.2, "area_per_molecule_Å²": 45.4, "molecules_in_the_cell": 2, "k_points": "2×2", "energy_of_the_equation_per_molecule_eV": {"rev-vdW-DF2": -1.95, "r²SCAN+rVV10": -2.25, "optB88-vdW": -2.48, "BEEF-vdW": -1.79}, "energy_per_area_in_rev-vdW-DF2_eV_per_nm²": -4.3, "change_of_work_function_eV": {"rev-vdW-DF2": -0.97, "r²SCAN+rVV10": -0.95, "optB88-vdW": -0.97, "BEEF-vdW": -0.97}, "tilt_of_each_tail_degrees": [56, 58], "thickness_Å": 9.9, "gauche_bonds_within_the_cell's_tails": 0, "each_molecule's_bonds_to_the_face_Å": ["N–Ti 2.21", "N–Ti 2.24"], "packings_relaxed_with_the_potential": 239, "DFT's_other_packings_above_it_eV_per_molecule": [0.05, 0.06, 0.06, 0.08]}, {"molecules_per_nm²": 1.65, "area_per_molecule_Å²": 60.6, "molecules_in_the_cell": 1, "k_points": "3×2", "energy_of_the_equation_per_molecule_eV": {"rev-vdW-DF2": -2.04, "r²SCAN+rVV10": -2.41, "optB88-vdW": -2.61, "BEEF-vdW": -1.75}, "energy_per_area_in_rev-vdW-DF2_eV_per_nm²": -3.4, "change_of_work_function_eV": {"rev-vdW-DF2": -1.05, "r²SCAN+rVV10": -1.04, "optB88-vdW": -1.06, "BEEF-vdW": -1.05}, "tilt_of_each_tail_degrees": [67], "thickness_Å": 8.4, "gauche_bonds_within_the_cell's_tails": 1, "each_molecule's_bonds_to_the_face_Å": ["N–Ti 2.24"], "packings_relaxed_with_the_potential": 236, "DFT's_other_packings_above_it_eV_per_molecule": [0.02, 0.04]}], "between_the_densities": {"molecules_per_nm²_with_the_lowest_energy_per_molecule": {"rev-vdW-DF2": 1.65, "r²SCAN+rVV10": 1.65, "optB88-vdW": 1.65, "BEEF-vdW": 2.2}, "one_density_is_within_0.05_eV_of_the_lowest_in_every_method": true, "energy_of_each_added_molecule_eV": {"from 1.65 to 2.20 per nm²": {"rev-vdW-DF2": -1.7, "r²SCAN+rVV10": -1.8, "optB88-vdW": -2.1, "BEEF-vdW": -1.9}, "from 2.20 to 3.30 per nm²": {"rev-vdW-DF2": -1.4, "r²SCAN+rVV10": -1.9, "optB88-vdW": -2.2, "BEEF-vdW": -1.4}}, "note": "An added molecule's energy is a small difference between two layers, which magnifies their errors several times."}, "structure_of_one_layer": {"molecules_per_nm²": 3.3, "cell_Å": [[5.502, 0.0, 0.0], [0.0, 5.502, 0.0], [0.0, 0.0, 42.0]], "atoms_Å": ["Ti 2.75 2.67 1.09 held", "Ti 5.50 5.42 1.09 held", "O 1.37 1.44 1.02 held", "O 4.13 4.18 1.00 held", "O 4.11 1.43 1.01 held", "O 1.38 4.19 1.01 held", "Sr 5.50 2.71 2.84 held", "Sr 2.74 5.46 2.84 held", "O 2.76 2.79 2.94 held", "O 5.49 0.02 2.94 held", "Ti 5.47 5.42 4.95", "Ti 2.76 2.68 4.89", "O 3.95 4.32 4.88", "O 1.53 1.26 4.95", "O 1.22 4.00 4.92", "O 4.28 1.57 4.91", "Sr 2.70 5.48 6.96", "Sr 5.49 2.70 6.98", "O -0.04 -0.04 6.90", "O 2.83 2.81 6.87", "Ti 2.69 2.74 8.71", "Ti 5.39 5.44 8.85", "O 1.41 1.42 8.75", "O 4.19 4.07 8.98", "O 4.13 1.34 8.87", "O 1.46 4.15 8.84", "N 5.96 5.73 11.00", "C 5.19 6.72 11.78", "C 3.87 6.12 12.28", "C 4.08 5.31 13.55", "F 4.67 6.10 14.50", "F 4.93 4.23 13.32", "C 2.77 4.72 14.17", "F 1.86 5.74 14.23", "F 2.29 3.77 13.30", "C 2.91 4.09 15.60", "F 3.81 3.06 15.50", "F 3.41 5.04 16.44", "C 1.59 3.54 16.24", "F 0.70 4.56 16.30", "F 1.09 2.56 15.43", "C 1.78 2.95 17.69", "F 2.28 3.93 18.49", "F 2.67 1.92 17.62", "C 0.46 2.41 18.35", "F -0.04 1.41 17.58", "F -0.45 3.43 18.40", "C 0.65 1.87 19.81", "F 1.54 0.83 19.79", "F 1.12 2.86 20.61", "C -0.65 1.32 20.49", "F -1.18 0.30 19.78", "F -0.33 0.87 21.72", "F -1.57 2.30 20.62", "H 6.10 4.86 11.52", "H 6.87 6.11 10.73", "H 4.96 7.56 11.10", "H 5.77 7.12 12.64", "H 3.16 6.92 12.52", "H 3.44 5.48 11.49"]}, "run_times": ["rev-vdW-DF2 relaxation of a molecule in VASP, with the learned potential PET-MAD-S choosing the steps, 2 runs (34 atoms): 573 to 950 s each on 32 vCPUs (AMD EPYC, Intel Xeon).", "single points of a molecule in VASP, in rev-vdW-DF2, optB88-vdW, BEEF-vdW (34 atoms): 1,063 s on 32 vCPUs (AMD EPYC).", "single points of a molecule in VASP, in r²SCAN+rVV10 (34 atoms): 461 s on 32 vCPUs (AMD EPYC).", "search over packings with the learned potential PET-MAD-S and D3, 12 runs (36 to 86 atoms): 133 to 700 s each on 16 vCPUs (AMD EPYC, Intel Xeon).", "rev-vdW-DF2 relaxation in VASP, with the learned potential PET-MAD-S choosing the steps, 16 runs (52 to 146 atoms): 491 to 6,718 s each on 32 vCPUs (AMD EPYC, Intel Xeon).", "rev-vdW-DF2 relaxation in VASP, with the learned potential PET-MAD-S choosing the steps, 2 runs (26 atoms): 370 to 389 s each on 16 vCPUs (AMD EPYC).", "single points in VASP, in rev-vdW-DF2, optB88-vdW, BEEF-vdW, 5 runs (52 to 146 atoms): 432 to 2,214 s each on 32 vCPUs (AMD EPYC, Intel Xeon).", "single points in VASP, in r²SCAN+rVV10, 6 runs (26 to 146 atoms): 439 to 3,467 s each on 32 vCPUs (AMD EPYC).", "single points in VASP, in rev-vdW-DF2, with spin, 3 runs (60 to 146 atoms): 435 to 2,095 s each on 32 vCPUs (AMD EPYC, Intel Xeon).", "single points in VASP, in rev-vdW-DF2, optB88-vdW, BEEF-vdW (26 atoms): 370 s on 16 vCPUs (AMD EPYC).", "search over packings with the learned potential PET-MAD-S and D3, 6 runs (98 to 146 atoms): 386 to 1,154 s each on 32 vCPUs (AMD EPYC, Intel Xeon)."]}